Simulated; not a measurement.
{"formula": "Ag6(BO4)(SO4)", "space_group": "I4_1/amd", "property": "plasma frequency and Fermi velocity", "method": {"name": "r²SCAN", "program": "The DFT code and BoltzTraP2 26.3.1", "known_error": "In our tests on 28 metals, its plasma frequencies missed the measured ones by 13% in the median and were mostly too high, most of all in the magnets Fe and FeSn, at 1.7 and 2.6 times the measured."}, "notes": ["BoltzTraP2 interpolated the bands from 851 irreducible k-points. The sums over the Fermi surface are at 300 K, without spin–orbit coupling. The plasma frequency is Drude's, unscreened. All electrons are taken to have one mean free path λ, which isn't calculated. Correlations that make electrons heavier are left out."], "caution": "Some of these results are doubtful; see the notes after them.", "values": {"plasma_frequency_eV": 0.81, "rms_fermi_velocity_1e5_m_per_s": 1.07, "resistivity_times_mean_free_path_1e-16_ohm_m2": 93.1, "lowest_plasma_frequency_eV": 0.65, "highest_plasma_frequency_eV": 1.05, "resistivity_times_mean_free_path_along_best_axis_1e-16_ohm_m2": 73.1, "resistivity_times_mean_free_path_along_worst_axis_1e-16_ohm_m2": 108}, "structure": {"origin_choice": 2, "cell": {"a": 6.911, "c": 16.885}, "sites": [["Ag", "8e", 0, 0.25, 0.1143], ["Ag", "16f", 0.1954, 0, 0], ["B", "4a", 0, 0.75, 0.125], ["S", "4b", 0, 0.25, 0.375], ["O", "16h", 0, 0.0717, 0.8255], ["O", "16h", 0, 0.0752, 0.4258]], "relaxed_in": "r²SCAN", "starting_structure": "a guess, made by putting other elements into another crystal's structure, and relaxing or resizing it with learned potentials"}, "ground_state": {"method": "r²SCAN", "program": "dft", "energy_above_hull_meV_per_atom": 0, "magnetic_order": "none"}, "notes_on_the_results": {"notes": ["The plasma frequency is 0.65 eV in the ab plane and 1.05 along c, with a root mean square of 0.81. On their own k-mesh, these sums have 0.28 states per eV and atom at the Fermi level.", "The resistivity times λ is 108 × 10⁻¹⁶ Ω m² in the ab plane and 73.1 along c, with a harmonic mean of 93.1.", "In this method it has few carriers, whose number rests on a slight overlap of the bands, so these figures are only rough.", "The remaining notes are on the crystal's structure and ground state.", "By the formula's charges, there are holes on its Ag or its anions, which r²SCAN may spread too far. So the real crystal may have moments or a gap, as most other salts with such holes do in our calculations."]}, "run_times": {"this_property": ["r²SCAN single point with band energies, 10 runs (32 atoms, 147 k-points): from 19 s (bands at 27 k-points) to 2.0 min (bands at 320 k-points) on 16 vCPUs, summing to 11 min.", "BoltzTraP2, band interpolation and Boltzmann transport, 5 runs (32 atoms, 4 bands): from 3 s (27 irreducible k-points) to 5 s (851 irreducible k-points) on 4 vCPUs (AMD EPYC), summing to 18 s.", "Together these used 2.9 vCPU-hours."]}}